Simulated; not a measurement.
{"reaction": "MoI4 + SiH2Cl2 → Mo(SiH2Cl)ClI4", "what": "Oxidative addition in the gas: the metal inserts into the Si–Cl bond of SiH2Cl2.", "about": "One reaction of two uncharged molecules in the gas. The first is a precursor for atomic layer or chemical vapour deposition, a fragment of one or the product of its earlier exchanges, and the other a co-reactant, etchant, by-product or radical that it may meet. Such reactions run where doses overlap, and are only analogues of those on a surface. The reaction was listed by rule, so the same pair may react faster in another way, and its molecules may never have been made. Each is taken as a monomer, though some, such as BH3 and many of Al's, dimerise. Formulas show which atoms are joined, and no multiple bonds.", "method": {"program": "PySCF 2.15.1, in Gaussian basis sets with density fitting. Elements beyond Kr have scalar-relativistic core potentials, and lighter ones no relativity.", "search": "The learned potential OrbMol-v2 searched each molecule's shapes, conformers and spins. It sought the path from random guesses with the bonds half made, and by drawing the free molecules together, and followed each saddle down on both sides. Isomers of one complex are taken to interconvert freely.", "structures": "The lowest few forms of each molecule and the lowest path's saddles were relaxed in ωB97X-D3(BJ), in def2-TZVP with def2-SVP on C and H. So were that path's intermediates, and the reactants' complex and the deepest one where the potential binds them by over 34 kJ/mol, in one whole spin. That functional also gave the harmonic vibrations (by finite differences), the dipoles, the Mayer bond orders and the Hirshfeld charges, whose free atoms are spherical, spin-restricted Hartree–Fock ones."}, "no_result": "No minimum was found in which Mo(SiH2Cl)ClI4 stays as it's written. In ωB97X-D3(BJ) its one start relaxed to a form in which a new Cl–Si bond has formed. So no path was sought.", "run_times": ["search over shapes, conformers and spins, with the learned potential OrbMol-v2, 3 runs (5 to 10 atoms): 13 to 27 s each on 4 vCPUs (Intel Xeon).", "ωB97X-D3(BJ) relaxations and vibrations, and single points in four functionals, in PySCF, 2 runs (5 to 10 atoms): 1,553 to 7,653 s each on 16 vCPUs (AMD EPYC).", "ωB97X-D3(BJ) relaxations and vibrations, and single points in four functionals, in PySCF (5 atoms): 66 s on 4 vCPUs (AMD EPYC)."]}